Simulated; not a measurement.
{"formula": "SrLa2RhO6", "space_group": "P2_1/c", "property": "magnetic ordering temperature, exchange couplings and magnons", "method": {"name": "r²SCAN fit to collinear orders' energies, with a classical Monte Carlo", "program": "The DFT code and UppASD 6.0.2", "known_error": "On insulators in our tests, it came within a quarter of the measured ordering temperature for 8 of 17, and was mostly too high."}, "notes": ["The couplings are from the energies of collinear orders, with the relaxed crystal held. 17 runs were made, in cells of up to 40 atoms. The k-meshes have 32 to 72 points.", "The Curie–Weiss temperature is much rougher than an ordering temperature, and can have the wrong sign where couplings compete.", "A coupling's neighbours are the number of such pairs that an atom of its first site has, on average.", "With the same couplings, quantum spins S would have mean-field and Curie–Weiss temperatures (S + 1)/S times as large as these classical ones.", "The remaining notes are on the crystal's structure and ground state.", "r²SCAN can choose the wrong magnetic order, or give one to a crystal that really has none."], "caution": "The crystal's structure or ground state is in some doubt; see the notes after the results.", "structure": {"cell": {"a": 5.721, "b": 6.115, "c": 10.142, "beta": 125.19}, "sites": [["La", "4e", 0.2246, 0.0586, 0.7463], ["Sr", "2a", 0, 0, 0], ["Rh", "2d", 0.5, 0, 0.5], ["O", "4e", 0.1647, 0.1754, 0.4466], ["O", "4e", 0.2498, 0.7209, 0.4193], ["O", "4e", 0.4077, 0.0632, 0.2808]], "relaxed_in": "r²SCAN", "starting_structure": "a guess, made by putting other elements into a known structure and scaling its cell"}, "values": {"curie_temperature_K": 17, "mean_field_temperature_K": 23, "curie_weiss_temperature_K": 23, "model_keeps_the_order": true, "magnon_bandwidth_meV": 22, "spin_wave_stiffness_meV_Å2": 65, "exchange_stiffness_pJ_per_m": 0.18, "mean_spins_with_what_they_induce_μB": {"Rh": 1.0}, "chief_couplings": [{"pair": "Rh–Rh", "distance_Å": 5.72, "neighbours": 2, "J_meV": -0.15}, {"pair": "Rh–Rh", "distance_Å": 5.86, "neighbours": 4, "J_meV": 0.96}, {"pair": "Rh–Rh", "distance_Å": 5.92, "neighbours": 4, "J_meV": 0.4}, {"pair": "Rh–Rh", "distance_Å": 6.11, "neighbours": 2, "J_meV": 0.19}, {"pair": "Rh–Rh", "distance_Å": 8.29, "neighbours": 2, "J_meV": 0.08}, {"pair": "Rh–Rh", "distance_Å": 8.37, "neighbours": 2, "J_meV": 0.13}]}, "ground_state": {"method": "r²SCAN", "program": "dft", "energy_above_hull_meV_per_atom": 68, "magnetic_order": "ferromagnetic"}, "notes_on_the_results": {"notes": ["They are fitted to E = −Σ J e·e over pairs of unit vectors, so a positive J favours parallel spins. There are 6 couplings, out to 8.4 Å, which take in those of longer bonds. The fit misses the energies by 0.04 meV per spin, where those energies span 5.4 meV per spin.", "All of one atom's couplings add up to: Rh +5.91 meV.", "In the model this order is stable against every small turn, so no spiral, canting or other order lies lower.", "The magnons are from linear spin-wave theory without anisotropy. Their stiffness is the geometric mean of three principal values that run from 33 to 110 meV Å².", "The remaining notes are on the crystal's structure and ground state.", "The crystal's relaxation moved far from the starting structure.", "Without a U, the gap in r²SCAN of a compound with moments on an open d shell can be several times too narrow.", "The ground state leaves out spin–orbit coupling, which is strong on Rh, and can change or remove the moments, and with them the order and any gap."]}, "run_times": {"this_property": ["r²SCAN single point, 17 runs (spin-polarised): from 34 s to 2.1 min (both of those: 40 atoms, 32 k-points) on 16 vCPUs, summing to 20 min.", "UppASD, classical Heisenberg Monte Carlo temperature scan with the model's ground state and spin waves (2 spins and 16 couplings per cell, supercells of some thousands of spins): 23 s on 16 vCPUs (AMD EPYC).", "Together these used 5.4 vCPU-hours."]}}